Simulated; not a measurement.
{"formula": "Y4MnSe7", "space_group": "Cm", "property": "magnetic ground state among collinear orders", "method": {"name": "r²SCAN+rVV10", "program": "dft", "known_error": "On insulators without a U in our tests, it told rightly whether a magnet has a net moment or is an antiferromagnet in 124 of 135, missed measured ordered moments by 0.4 μB on average, and gave an order to 9 of 22 that really have none. Its competing phases and elements may have used one too. Put on one zero, their energies agreed within 0.13 meV per atom in nine of ten, but about one magnetic run in fifty ended in another state."}, "notes": ["The moments are spins alone, and a site's is that within a sphere whose radius is about 0.4 of its atom's shortest bond.", "Without a U, the gap in r²SCAN+rVV10 of a compound with moments on an open d shell can be several times too narrow."], "caution": "Some of these results are doubtful; see the notes after them.", "values": {"magnetic_order": "antiferromagnetic", "kind_of_order_is_decided_in_this_method": true, "net_moment_μB_per_formula_unit": 0.0, "site_moments_μB": {"Mn": [4.39, -4.39]}, "list_of_orders": [{"order": "the ground state's order (spins opposed in all of the Mn–Mn pairs at 3.95 Å, half at 6.81 Å and none at 11.97 Å)", "energy_meV_per_magnetic_atom": -5.2}, {"order": "spins opposed in all of the Mn–Mn pairs at 3.95 Å, half at 6.81 Å and all at 11.97 Å", "energy_meV_per_magnetic_atom": -5.1}, {"order": "spins opposed in none of the Mn–Mn pairs at 3.95 Å, all at 6.81 Å and all at 11.97 Å", "energy_meV_per_magnetic_atom": -2.4}, {"order": "spins opposed in none of the Mn–Mn pairs at 3.95 Å, all at 6.81 Å and none at 11.97 Å", "energy_meV_per_magnetic_atom": -2.4}, {"order": "parallel spins", "energy_meV_per_magnetic_atom": 0}]}, "structure": {"cell": {"a": 13.043, "b": 3.947, "c": 11.974, "beta": 105.32}, "sites": [["Y", "2a", 0, 0, 0], ["Y", "2a", 0.121, 0, 0.4387], ["Y", "2a", 0.307, 0, 0.2], ["Y", "2a", 0.6928, 0, 0.794], ["Mn", "2a", 0.8901, 0, 0.5827], ["Se", "2a", 0.0354, 0, 0.7819], ["Se", "2a", 0.2757, 0, 0.6528], ["Se", "2a", 0.3383, 0, 0.9529], ["Se", "2a", 0.5096, 0, 0.5215], ["Se", "2a", 0.6612, 0, 0.0563], ["Se", "2a", 0.7516, 0, 0.3659], ["Se", "2a", 0.967, 0, 0.2224]], "relaxed_in": "r²SCAN+rVV10", "starting_structure": "a guess, made by putting other elements into another crystal's structure, and relaxing or resizing it with learned potentials"}, "ground_state": {"method": "r²SCAN+rVV10", "program": "dft", "energy_above_hull_meV_per_atom": 22}, "notes_on_the_results": {"notes": ["By their coarse meshes of k-points, the list's energies can be several meV off.", "Spins are opposed in all of the Mn–Mn pairs at 3.95 Å. The spins form alternating (110) layers, 3.8 Å apart.", "This is the lowest state found from six collinear starts. The list's distances and energies, per Mn, are from rougher runs with fewer k-points, on the structure relaxed from parallel spins. With the full k-points, and relaxed only where that promised a gain, this state lies 5.2 meV per Mn below parallel spins. Relaxing this order promised next to no gain, so its structure is the one to which the parallel start relaxed. The list leaves out further states, from −0.1 up."]}}